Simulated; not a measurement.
{"formula": "Sr5Ru2N7", "space_group": "P-1", "property": "magnetic ground state among collinear orders", "method": {"name": "r²SCAN", "program": "dft", "known_error": "On insulators without a U in our tests, it told rightly whether a magnet has a net moment or is an antiferromagnet in 124 of 135, missed measured ordered moments by 0.4 μB on average, and gave an order to 9 of 22 that really have none. Its competing phases and elements may have used one too. Put on one zero, their energies agreed within 0.13 meV per atom in nine of ten, but about one magnetic run in fifty ended in another state."}, "notes": ["The moments are spins alone, and a site's is that within a sphere whose radius is about 0.4 of its atom's shortest bond.", "A label such as Ru1 counts that element's sites, in the structure's order."], "caution": "Some of these results are doubtful; see the notes after them.", "structure": {"cell": {"a": 6.425, "b": 9.229, "c": 9.117, "alpha": 114.58, "beta": 98.93, "gamma": 90.34}, "sites": [["Sr", "2i", 0.1004, 0.2094, 0.0905], ["Sr", "2i", 0.202, 0.4144, 0.8509], ["Sr", "2i", 0.2293, 0.0044, 0.4204], ["Sr", "2i", 0.3595, 0.5901, 0.3339], ["Sr", "2i", 0.3893, 0.8501, 0.7667], ["Ru", "2i", 0.0834, 0.3446, 0.4747], ["Ru", "2i", 0.3838, 0.778, 0.0855], ["N", "2i", 0.0468, 0.5474, 0.6546], ["N", "2i", 0.084, 0.8141, 0.5244], ["N", "2i", 0.1442, 0.6725, 0.0994], ["N", "2i", 0.2673, 0.9481, 0.0485], ["N", "2i", 0.3407, 0.2898, 0.4137], ["N", "2i", 0.4471, 0.1514, 0.7121], ["N", "2i", 0.4712, 0.3486, 0.0774]], "relaxed_in": "r²SCAN", "starting_structure": "a guess, made by putting other elements into another crystal's structure, and relaxing or resizing it with learned potentials"}, "values": {"magnetic_order": "antiferromagnetic", "kind_of_order_is_decided_in_this_method": true, "net_moment_μB_per_formula_unit": 0.0, "site_moments_μB": {"Ru1": [0.28, -0.28], "Ru2": [0.67, -0.67], "N2": [0.06, -0.06], "N3": [0.12, -0.12], "N4": [0.13, -0.13], "N5": [0.09, -0.09], "N6": [0.11, -0.11], "N7": [0.11, -0.11]}, "list_of_orders": [{"order": "the ground state's order (spins opposed in all of the Ru1–Ru1 pairs at 2.95 Å, all of the Ru2–Ru2 pairs at 5.02 Å, all of the Ru1–Ru2 pairs at 5.17 Å and none of the Ru2–Ru2 pairs at 5.24 Å)", "energy_meV_per_magnetic_atom": -55}, {"order": "spins opposed in all of the Ru1–Ru1 pairs at 2.95 Å, all of the Ru2–Ru2 pairs at 5.02 Å, all of the Ru1–Ru2 pairs at 5.17 Å and all of the Ru2–Ru2 pairs at 5.24 Å", "energy_meV_per_magnetic_atom": -49}, {"order": "spins opposed in all of the Ru1–Ru1 pairs at 2.95 Å, none of the Ru2–Ru2 pairs at 5.02 Å, all of the Ru1–Ru2 pairs at 5.17 Å and none of the Ru2–Ru2 pairs at 5.24 Å", "energy_meV_per_magnetic_atom": -34}, {"order": "parallel spins (0.7 μB on only half of the Ru)", "energy_meV_per_magnetic_atom": 0}]}, "ground_state": {"method": "r²SCAN", "program": "dft", "energy_above_hull_meV_per_atom": 0}, "notes_on_the_results": {"notes": ["By their coarse meshes of k-points, the list's energies can be several meV off.", "Spins are opposed in all of the Ru2–Ru2 pairs at 5.02 Å and in none at 5.24 Å. The spins form alternating (012) layers, 3.2 Å apart.", "This is the lowest state found from 42 collinear starts. The list's distances and energies, per magnetic atom, are from rougher runs with fewer k-points, on one structure close to the final one. With the two compared states relaxed and with the full k-points, this state lies 71 meV per magnetic atom below the state that parallel spins led to. Some spins of a parallel start turned over by themselves, so there is no relaxed parallel state to compare with. The list leaves out further states, from −26 up. In the list, the state at 0 is a metal. The atoms that count as magnetic here are half of the Ru.", "Without a U, the gap in r²SCAN of a compound with moments on an open d shell can be several times too narrow.", "The ground state leaves out spin–orbit coupling, which is strong on Ru, and can change or remove the moments, and with them the order and any gap."]}}